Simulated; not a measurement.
{"series": "Thermal ALD on Ni(111) with Al(CH3)3", "what_changes": "the metal's precursor", "about": "These values are gathered from the members' own records, and the series may have further members that aren't given here. A pair of members is compared in the methods that have both. The methods disagree on it if two put it in opposite orders, each by more than any stated margin, and it's otherwise too close to tell if one is within that margin. Signs are counted likewise. A percentage is null where the mean size is within the margin. Agreement between methods doesn't show that they're right.", "quantities": [{"quantity": "the lowest temperature at which the precursor by itself goes on depositing its metal, or a carbide, nitride, oxide or phosphide of it, in K", "methods_and_checks": ["Our own mean-field simulations of thermal ALD on one face of the film, every 25 °C from 50 to 650 °C, with rate constants from plane-wave DFT: rev-vdW-DF2's structures and vibrations, and each functional's single points. Doses are 10 Pa of the precursor for 2 s and 100 Pa of each co-reactant for 10 s. optB88-vdW is close kin to rev-vdW-DF2, and RPBE has no dispersion, which can give a molecule a false barrier to landing. The model has only the film's own surface and buries free carbon only where a quantity says so, so it can miss the decomposition that ends a real window. It assumes that by-products never return, so that an uphill cycle can run, that a dose of Si or B limits itself, and that just one layer of a compound film can react in a cycle, and mixes freely. It also assumes that H and a co-reactant's own species don't crowd the precursor's, though in DFT's layers they do. Many windows rest on that, so a note gives rev-vdW-DF2's value with shared crowding where it differs. Each cycle has its own list of steps, whose choice can change a carbon-bearing precursor's growth hundreds of times, and decide whether there is any. A full layer can jam, since a step's products need their whole size in it, which can give a false lack of growth. Growth can be very sensitive to those sizes: making one residue 7% smaller cut one cycle's a hundredfold, and giving fragments that differ only in H their own sizes, in place of one, moved some onsets by over 200 K, in several functionals alike. Growth counts as the film's where it's near its composition, the precursor doesn't go on depositing with its residues, and no one foreign solid stays favoured, with over one atom a nm² of its foreign elements on the face, through all the doses (in unlimited growth, the precursor's) of the last cycle, or of most of the last ones where they swing. One usually is after some dose, so a real film may be impure. Growth doesn't count as self-limited where a longer dose of the precursor, or of a co-reactant with Al or Zn, was found to raise the deposit steeply, to several layers. All four functionals put every checked deposition from a halide, a carbonyl or RuO4 too far uphill, by about half of its enthalpy's mean size, so a lack of growth, or etching, may be false even where they agree. This model missed our pass mark against published processes (70% of each outcome right, and temperatures within 50 K, better than guessing their median and 75% in order). So did an earlier version, whose cases guided its changes. It ran at its own doses, on flat faces, and is fitted to no case, but wasn't built blind to any. Growth counted, self-limited or not, at any temperature that the paper tried, unless one foreign solid stayed favoured. The figures are rev-vdW-DF2's. Its new cases are too few for a pass. Of 6 processes that grew the metal, it grew it in 3, but all of those are just old cases with one more dose. In 6 that grew an oxide or a nitride, it grew no metal, but nothing else either. For 7 precursors, its temperatures of decomposition were a mean 219 K from the published ones (42% of the absolute temperature; +162 K with its sign), or 120 K (23%; +40 K) if their carbon can become graphite, against 85 K for guessing their median. Many of the published ones are only upper bounds, and one is disputed. On the old cases, which are no test of the changes, it grew the metal in 19 of the 24 that did (RPBE in 4, and rev-vdW-DF2 in 2 if every adsorbate crowds every other), and wrongly in 3 of the 11 that didn't. It was off by 78 K (16%; +58 K) in 18 lowest reported temperatures of growth, against 47 K for guessing, and by 267 K (50%; +255 K) in 8 of decomposition, or 126 K (24%; +37 K) with graphite, against 86 K. Temperatures outside 50 to 650 °C count as those ends, and without graphite 9 of the 15 precursors didn't decompose below 650 °C. Most of the processes that grew the metal burn the ligands of Ru, Rh or Ir, and none confirms the model's growth from a chloride, or of a silicide or an aluminide. The model also missed our pass mark on published processes for Co, Cu, Ni, Pt, W and four nitrides, with no silicide or aluminide among them. They were listed beforehand, but the model was then changed after runs on closely related cycles, and a few weren't calculated. In rev-vdW-DF2 it grew the metal in 13 of 15 that did (7 if every adsorbate crowds every other, and 4 in RPBE), though two of those were only a Cu precursor's own decomposition. The count stayed at 13 until more of nitrogen's steps were added, which made it 14, but that came after these results had been seen, so the gain is no test. It grew the metal in just 2 of 12 more that had been set aside as poorer tests. It grew a conducting nitride in 2 of 10 that did, and only from 450 °C. Of 28 that gave an oxide, another nitride or nothing, it wrongly grew the conductor in 11 (4 with that crowding), and nothing in 14. With O₂ or O₃ as the only co-reactant, all 12 processes of Co, Cu, Ni and W really gave oxides, but it gave the metal in 7. It was off by a mean 122 K (23% of the absolute temperature; +89 K with its sign) in 11 lowest reported temperatures of growth, most of all on the nitrides, against 79 K for guessing their median. In 11 temperatures of decomposition, many only bounds and none on Cu or Ni, it was off by 264 K (51%; +264 K), or 135 K (26%; +84 K) with graphite, against 66 K. Those figures count as 650 °C the 2 that didn't grow below that, and the 7 that didn't decompose (1 with graphite)."], "members": [{"member": "Ni(Me-amd)2", "note": "No temperature can be given in rev-vdW-DF2, r²SCAN+rVV10, optB88-vdW and RPBE. The precursor's carbon has no sink in the model's main runs, so any that stays shuts the face, and limits the growth by assumption. A lack of deposition by the precursor alone, or a window's upper end, is therefore no sign that it's stable. In the other limit, if its carbon can also become graphite with no barrier, which may be too easy, the precursor alone first goes on depositing at 300 °C in rev-vdW-DF2. Only bare C atoms and chains become graphite, so any other fragments can jam the face, and delay that by over 100 K."}, {"member": "Ni(acac)2", "note": "No temperature can be given in rev-vdW-DF2, r²SCAN+rVV10, optB88-vdW and RPBE. With no Hubbard U, rev-vdW-DF2 forms NiO from its elements with a static energy of -1.50 eV, 40% less in size than r²SCAN+rVV10's -2.51, so it may miss an oxide. The precursor's carbon has no sink in the model's main runs, so any that stays shuts the face, and limits the growth by assumption. A lack of deposition by the precursor alone, or a window's upper end, is therefore no sign that it's stable. In the other limit, if its carbon can also become graphite with no barrier, which may be too easy, the precursor alone first goes on depositing at 225 °C in rev-vdW-DF2. Only bare C atoms and chains become graphite, so any other fragments can jam the face, and delay that by over 100 K."}, {"member": "Ni(dmap)2", "note": "No temperature can be given in r²SCAN+rVV10 and RPBE. With shared crowding, 473 K. With no Hubbard U, rev-vdW-DF2 forms NiO from its elements with a static energy of -1.50 eV, 40% less in size than r²SCAN+rVV10's -2.51, so it may miss an oxide. The precursor's carbon has no sink in the model's main runs, so any that stays shuts the face, and limits the growth by assumption. A lack of deposition by the precursor alone, or a window's upper end, is therefore no sign that it's stable. In the other limit, if its carbon can also become graphite with no barrier, which may be too easy, the precursor alone first goes on depositing at 150 °C in rev-vdW-DF2. Only bare C atoms and chains become graphite, so any other fragments can jam the face, and delay that by over 100 K.", "rev-vdW-DF2": 448.0, "optB88-vdW": 448.0}, {"member": "Ni(tmeda)Cl2", "note": "No temperature can be given in r²SCAN+rVV10. With shared crowding, 798 K. The precursor's carbon has no sink in the model's main runs, so any that stays shuts the face, and limits the growth by assumption. A lack of deposition by the precursor alone, or a window's upper end, is therefore no sign that it's stable. In the other limit, if its carbon can also become graphite with no barrier, which may be too easy, the precursor alone first goes on depositing at 500 °C in rev-vdW-DF2. Only bare C atoms and chains become graphite, so any other fragments can jam the face, and delay that by over 100 K. Each functional takes free Ni(tmeda)Cl2 at its own lowest spin, with 0 unpaired electrons in rev-vdW-DF2, but 2 in r²SCAN+rVV10 and 2 in RPBE. On the face they all began from rev-vdW-DF2's spin, so one that favours another may bind it too weakly, by up to several tenths of an eV.", "rev-vdW-DF2": 773.0, "optB88-vdW": 823.0, "RPBE": 623.0}, {"member": "NiCl2", "note": "For this halide the functionals may err downhill. rev-vdW-DF2's enthalpy of NiCl2(g) → Ni(s) + Cl2(g) at 25 °C is 0.29 eV, 63% under CCSD(T)'s 0.78 (which uses the metal's measured sublimation), and optB88-vdW's is near it. So their growth, above all by the precursor alone, may be false or begin too cold. In rev-vdW-DF2 NiCl2's dose is over 10,000 times its vapour pressure at 50 to 275 °C, so it would probably just condense there. The model doesn't let it, so any growth there may be false.", "rev-vdW-DF2": 598.0, "r²SCAN+rVV10": 923.0, "optB88-vdW": 623.0, "RPBE": 923.0}], "agreement": {"margin": 25.0, "all methods but RPBE": {"on_each_member's_sign": {"agree": 3, "disagree": 0}, "on_each_pair's_order": {"agree": 3, "disagree": 0}}, "all methods": {"on_each_member's_sign": {"agree": 3, "disagree": 0}, "on_each_pair's_order": {"agree": 2, "disagree": 1}}, "optB88-vdW against rev-vdW-DF2": {"on_each_member's_sign": {"agree": 3, "disagree": 0}, "on_each_pair's_order": {"agree": 3, "disagree": 0}, "mean_difference": 25.0, "mean_absolute_difference_as_percent_of_the_mean_size": 4.1, "mean_absolute_difference_in_changes_between_members_as_percent_of_their_mean_size": 15.4}, "RPBE against rev-vdW-DF2": {"on_each_member's_sign": {"agree": 2, "disagree": 0}, "on_each_pair's_order": {"agree": 0, "disagree": 1}, "mean_difference": 87.5, "mean_absolute_difference_as_percent_of_the_mean_size": 34.6, "mean_absolute_difference_in_changes_between_members_as_percent_of_their_mean_size": 271.4}}}, {"quantity": "the lowest temperature at which one dose of the precursor by itself leaves a C atom a nm² in broken ligands, in K", "methods_and_checks": ["Our own mean-field simulations of thermal ALD on one face of the film, every 25 °C from 50 to 650 °C, with rate constants from plane-wave DFT: rev-vdW-DF2's structures and vibrations, and each functional's single points. Doses are 10 Pa of the precursor for 2 s and 100 Pa of each co-reactant for 10 s. optB88-vdW is close kin to rev-vdW-DF2, and RPBE has no dispersion, which can give a molecule a false barrier to landing. The model has only the film's own surface and buries free carbon only where a quantity says so, so it can miss the decomposition that ends a real window. It assumes that by-products never return, so that an uphill cycle can run, that a dose of Si or B limits itself, and that just one layer of a compound film can react in a cycle, and mixes freely. It also assumes that H and a co-reactant's own species don't crowd the precursor's, though in DFT's layers they do. Many windows rest on that, so a note gives rev-vdW-DF2's value with shared crowding where it differs. Each cycle has its own list of steps, whose choice can change a carbon-bearing precursor's growth hundreds of times, and decide whether there is any. A full layer can jam, since a step's products need their whole size in it, which can give a false lack of growth. Growth can be very sensitive to those sizes: making one residue 7% smaller cut one cycle's a hundredfold, and giving fragments that differ only in H their own sizes, in place of one, moved some onsets by over 200 K, in several functionals alike. Growth counts as the film's where it's near its composition, the precursor doesn't go on depositing with its residues, and no one foreign solid stays favoured, with over one atom a nm² of its foreign elements on the face, through all the doses (in unlimited growth, the precursor's) of the last cycle, or of most of the last ones where they swing. One usually is after some dose, so a real film may be impure. Growth doesn't count as self-limited where a longer dose of the precursor, or of a co-reactant with Al or Zn, was found to raise the deposit steeply, to several layers. All four functionals put every checked deposition from a halide, a carbonyl or RuO4 too far uphill, by about half of its enthalpy's mean size, so a lack of growth, or etching, may be false even where they agree. This model missed our pass mark against published processes (70% of each outcome right, and temperatures within 50 K, better than guessing their median and 75% in order). So did an earlier version, whose cases guided its changes. It ran at its own doses, on flat faces, and is fitted to no case, but wasn't built blind to any. Growth counted, self-limited or not, at any temperature that the paper tried, unless one foreign solid stayed favoured. The figures are rev-vdW-DF2's. Its new cases are too few for a pass. Of 6 processes that grew the metal, it grew it in 3, but all of those are just old cases with one more dose. In 6 that grew an oxide or a nitride, it grew no metal, but nothing else either. For 7 precursors, its temperatures of decomposition were a mean 219 K from the published ones (42% of the absolute temperature; +162 K with its sign), or 120 K (23%; +40 K) if their carbon can become graphite, against 85 K for guessing their median. Many of the published ones are only upper bounds, and one is disputed. On the old cases, which are no test of the changes, it grew the metal in 19 of the 24 that did (RPBE in 4, and rev-vdW-DF2 in 2 if every adsorbate crowds every other), and wrongly in 3 of the 11 that didn't. It was off by 78 K (16%; +58 K) in 18 lowest reported temperatures of growth, against 47 K for guessing, and by 267 K (50%; +255 K) in 8 of decomposition, or 126 K (24%; +37 K) with graphite, against 86 K. Temperatures outside 50 to 650 °C count as those ends, and without graphite 9 of the 15 precursors didn't decompose below 650 °C. Most of the processes that grew the metal burn the ligands of Ru, Rh or Ir, and none confirms the model's growth from a chloride, or of a silicide or an aluminide. The model also missed our pass mark on published processes for Co, Cu, Ni, Pt, W and four nitrides, with no silicide or aluminide among them. They were listed beforehand, but the model was then changed after runs on closely related cycles, and a few weren't calculated. In rev-vdW-DF2 it grew the metal in 13 of 15 that did (7 if every adsorbate crowds every other, and 4 in RPBE), though two of those were only a Cu precursor's own decomposition. The count stayed at 13 until more of nitrogen's steps were added, which made it 14, but that came after these results had been seen, so the gain is no test. It grew the metal in just 2 of 12 more that had been set aside as poorer tests. It grew a conducting nitride in 2 of 10 that did, and only from 450 °C. Of 28 that gave an oxide, another nitride or nothing, it wrongly grew the conductor in 11 (4 with that crowding), and nothing in 14. With O₂ or O₃ as the only co-reactant, all 12 processes of Co, Cu, Ni and W really gave oxides, but it gave the metal in 7. It was off by a mean 122 K (23% of the absolute temperature; +89 K with its sign) in 11 lowest reported temperatures of growth, most of all on the nitrides, against 79 K for guessing their median. In 11 temperatures of decomposition, many only bounds and none on Cu or Ni, it was off by 264 K (51%; +264 K), or 135 K (26%; +84 K) with graphite, against 66 K. Those figures count as 650 °C the 2 that didn't grow below that, and the 7 that didn't decompose (1 with graphite)."], "members": [{"member": "Ni(Me-amd)2", "note": "None up to 923 K in RPBE. Perhaps lower in rev-vdW-DF2, r²SCAN+rVV10 and optB88-vdW. The precursor's carbon has no sink in the model's main runs, so any that stays shuts the face, and limits the growth by assumption. A lack of deposition by the precursor alone, or a window's upper end, is therefore no sign that it's stable. In the other limit, if its carbon can also become graphite with no barrier, which may be too easy, the precursor alone first goes on depositing at 300 °C in rev-vdW-DF2. Only bare C atoms and chains become graphite, so any other fragments can jam the face, and delay that by over 100 K.", "rev-vdW-DF2": 323.0, "r²SCAN+rVV10": 323.0, "optB88-vdW": 323.0}, {"member": "Ni(acac)2", "note": "None up to 923 K in RPBE. Perhaps lower in rev-vdW-DF2, r²SCAN+rVV10 and optB88-vdW. With no Hubbard U, rev-vdW-DF2 forms NiO from its elements with a static energy of -1.50 eV, 40% less in size than r²SCAN+rVV10's -2.51, so it may miss an oxide. The precursor's carbon has no sink in the model's main runs, so any that stays shuts the face, and limits the growth by assumption. A lack of deposition by the precursor alone, or a window's upper end, is therefore no sign that it's stable. In the other limit, if its carbon can also become graphite with no barrier, which may be too easy, the precursor alone first goes on depositing at 225 °C in rev-vdW-DF2. Only bare C atoms and chains become graphite, so any other fragments can jam the face, and delay that by over 100 K.", "rev-vdW-DF2": 323.0, "r²SCAN+rVV10": 323.0, "optB88-vdW": 323.0}, {"member": "Ni(dmap)2", "note": "None up to 923 K in RPBE. Perhaps lower in rev-vdW-DF2, r²SCAN+rVV10 and optB88-vdW. With no Hubbard U, rev-vdW-DF2 forms NiO from its elements with a static energy of -1.50 eV, 40% less in size than r²SCAN+rVV10's -2.51, so it may miss an oxide. The precursor's carbon has no sink in the model's main runs, so any that stays shuts the face, and limits the growth by assumption. A lack of deposition by the precursor alone, or a window's upper end, is therefore no sign that it's stable. In the other limit, if its carbon can also become graphite with no barrier, which may be too easy, the precursor alone first goes on depositing at 150 °C in rev-vdW-DF2. Only bare C atoms and chains become graphite, so any other fragments can jam the face, and delay that by over 100 K.", "rev-vdW-DF2": 323.0, "r²SCAN+rVV10": 323.0, "optB88-vdW": 323.0}, {"member": "Ni(tmeda)Cl2", "note": "With shared crowding, 723 K. The precursor's carbon has no sink in the model's main runs, so any that stays shuts the face, and limits the growth by assumption. A lack of deposition by the precursor alone, or a window's upper end, is therefore no sign that it's stable. In the other limit, if its carbon can also become graphite with no barrier, which may be too easy, the precursor alone first goes on depositing at 500 °C in rev-vdW-DF2. Only bare C atoms and chains become graphite, so any other fragments can jam the face, and delay that by over 100 K. Each functional takes free Ni(tmeda)Cl2 at its own lowest spin, with 0 unpaired electrons in rev-vdW-DF2, but 2 in r²SCAN+rVV10 and 2 in RPBE. On the face they all began from rev-vdW-DF2's spin, so one that favours another may bind it too weakly, by up to several tenths of an eV.", "rev-vdW-DF2": 698.0, "r²SCAN+rVV10": 773.0, "optB88-vdW": 748.0, "RPBE": 423.0}], "agreement": {"margin": 25.0, "all methods but RPBE": {"on_each_member's_sign": {"agree": 4, "disagree": 0}, "on_each_pair's_order": {"agree": 3, "disagree": 0, "too_close_to_tell": 3}}, "all methods": {"on_each_member's_sign": {"agree": 4, "disagree": 0}, "on_each_pair's_order": {"agree": 3, "disagree": 0, "too_close_to_tell": 3}}, "r²SCAN+rVV10 against rev-vdW-DF2": {"on_each_member's_sign": {"agree": 4, "disagree": 0}, "on_each_pair's_order": {"agree": 3, "disagree": 0, "too_close_to_tell": 3}, "mean_difference": 18.8, "mean_absolute_difference_as_percent_of_the_mean_size": 4.5, "mean_absolute_difference_in_changes_between_members_as_percent_of_their_mean_size": 20.0}, "optB88-vdW against rev-vdW-DF2": {"on_each_member's_sign": {"agree": 4, "disagree": 0}, "on_each_pair's_order": {"agree": 3, "disagree": 0, "too_close_to_tell": 3}, "mean_difference": 12.5, "mean_absolute_difference_as_percent_of_the_mean_size": 3.0, "mean_absolute_difference_in_changes_between_members_as_percent_of_their_mean_size": 13.3}}}, {"quantity": "the lowest temperature at which the precursor by itself goes on depositing if its carbon can also become graphite with no barrier, in K", "methods_and_checks": ["Our own mean-field simulations of thermal ALD on one face of the film, every 25 °C from 50 to 650 °C, with rate constants from plane-wave DFT: rev-vdW-DF2's structures and vibrations, and each functional's single points. Doses are 10 Pa of the precursor for 2 s and 100 Pa of each co-reactant for 10 s. optB88-vdW is close kin to rev-vdW-DF2, and RPBE has no dispersion, which can give a molecule a false barrier to landing. The model has only the film's own surface and buries free carbon only where a quantity says so, so it can miss the decomposition that ends a real window. It assumes that by-products never return, so that an uphill cycle can run, that a dose of Si or B limits itself, and that just one layer of a compound film can react in a cycle, and mixes freely. It also assumes that H and a co-reactant's own species don't crowd the precursor's, though in DFT's layers they do. Many windows rest on that, so a note gives rev-vdW-DF2's value with shared crowding where it differs. Each cycle has its own list of steps, whose choice can change a carbon-bearing precursor's growth hundreds of times, and decide whether there is any. A full layer can jam, since a step's products need their whole size in it, which can give a false lack of growth. Growth can be very sensitive to those sizes: making one residue 7% smaller cut one cycle's a hundredfold, and giving fragments that differ only in H their own sizes, in place of one, moved some onsets by over 200 K, in several functionals alike. Growth counts as the film's where it's near its composition, the precursor doesn't go on depositing with its residues, and no one foreign solid stays favoured, with over one atom a nm² of its foreign elements on the face, through all the doses (in unlimited growth, the precursor's) of the last cycle, or of most of the last ones where they swing. One usually is after some dose, so a real film may be impure. Growth doesn't count as self-limited where a longer dose of the precursor, or of a co-reactant with Al or Zn, was found to raise the deposit steeply, to several layers. All four functionals put every checked deposition from a halide, a carbonyl or RuO4 too far uphill, by about half of its enthalpy's mean size, so a lack of growth, or etching, may be false even where they agree. This model missed our pass mark against published processes (70% of each outcome right, and temperatures within 50 K, better than guessing their median and 75% in order). So did an earlier version, whose cases guided its changes. It ran at its own doses, on flat faces, and is fitted to no case, but wasn't built blind to any. Growth counted, self-limited or not, at any temperature that the paper tried, unless one foreign solid stayed favoured. The figures are rev-vdW-DF2's. Its new cases are too few for a pass. Of 6 processes that grew the metal, it grew it in 3, but all of those are just old cases with one more dose. In 6 that grew an oxide or a nitride, it grew no metal, but nothing else either. For 7 precursors, its temperatures of decomposition were a mean 219 K from the published ones (42% of the absolute temperature; +162 K with its sign), or 120 K (23%; +40 K) if their carbon can become graphite, against 85 K for guessing their median. Many of the published ones are only upper bounds, and one is disputed. On the old cases, which are no test of the changes, it grew the metal in 19 of the 24 that did (RPBE in 4, and rev-vdW-DF2 in 2 if every adsorbate crowds every other), and wrongly in 3 of the 11 that didn't. It was off by 78 K (16%; +58 K) in 18 lowest reported temperatures of growth, against 47 K for guessing, and by 267 K (50%; +255 K) in 8 of decomposition, or 126 K (24%; +37 K) with graphite, against 86 K. Temperatures outside 50 to 650 °C count as those ends, and without graphite 9 of the 15 precursors didn't decompose below 650 °C. Most of the processes that grew the metal burn the ligands of Ru, Rh or Ir, and none confirms the model's growth from a chloride, or of a silicide or an aluminide. The model also missed our pass mark on published processes for Co, Cu, Ni, Pt, W and four nitrides, with no silicide or aluminide among them. They were listed beforehand, but the model was then changed after runs on closely related cycles, and a few weren't calculated. In rev-vdW-DF2 it grew the metal in 13 of 15 that did (7 if every adsorbate crowds every other, and 4 in RPBE), though two of those were only a Cu precursor's own decomposition. The count stayed at 13 until more of nitrogen's steps were added, which made it 14, but that came after these results had been seen, so the gain is no test. It grew the metal in just 2 of 12 more that had been set aside as poorer tests. It grew a conducting nitride in 2 of 10 that did, and only from 450 °C. Of 28 that gave an oxide, another nitride or nothing, it wrongly grew the conductor in 11 (4 with that crowding), and nothing in 14. With O₂ or O₃ as the only co-reactant, all 12 processes of Co, Cu, Ni and W really gave oxides, but it gave the metal in 7. It was off by a mean 122 K (23% of the absolute temperature; +89 K with its sign) in 11 lowest reported temperatures of growth, most of all on the nitrides, against 79 K for guessing their median. In 11 temperatures of decomposition, many only bounds and none on Cu or Ni, it was off by 264 K (51%; +264 K), or 135 K (26%; +84 K) with graphite, against 66 K. Those figures count as 650 °C the 2 that didn't grow below that, and the 7 that didn't decompose (1 with graphite)."], "members": [{"member": "Ni(Me-amd)2", "note": "No temperature can be given in RPBE. The precursor's carbon has no sink in the model's main runs, so any that stays shuts the face, and limits the growth by assumption. A lack of deposition by the precursor alone, or a window's upper end, is therefore no sign that it's stable. In the other limit, if its carbon can also become graphite with no barrier, which may be too easy, the precursor alone first goes on depositing at 300 °C in rev-vdW-DF2. Only bare C atoms and chains become graphite, so any other fragments can jam the face, and delay that by over 100 K.", "rev-vdW-DF2": 573.0, "r²SCAN+rVV10": 573.0, "optB88-vdW": 573.0}, {"member": "Ni(acac)2", "note": "No temperature can be given in RPBE. With no Hubbard U, rev-vdW-DF2 forms NiO from its elements with a static energy of -1.50 eV, 40% less in size than r²SCAN+rVV10's -2.51, so it may miss an oxide. The precursor's carbon has no sink in the model's main runs, so any that stays shuts the face, and limits the growth by assumption. A lack of deposition by the precursor alone, or a window's upper end, is therefore no sign that it's stable. In the other limit, if its carbon can also become graphite with no barrier, which may be too easy, the precursor alone first goes on depositing at 225 °C in rev-vdW-DF2. Only bare C atoms and chains become graphite, so any other fragments can jam the face, and delay that by over 100 K.", "rev-vdW-DF2": 498.0, "r²SCAN+rVV10": 473.0, "optB88-vdW": 473.0}, {"member": "Ni(dmap)2", "note": "No temperature can be given in RPBE. With shared crowding, 448 K. With no Hubbard U, rev-vdW-DF2 forms NiO from its elements with a static energy of -1.50 eV, 40% less in size than r²SCAN+rVV10's -2.51, so it may miss an oxide. The precursor's carbon has no sink in the model's main runs, so any that stays shuts the face, and limits the growth by assumption. A lack of deposition by the precursor alone, or a window's upper end, is therefore no sign that it's stable. In the other limit, if its carbon can also become graphite with no barrier, which may be too easy, the precursor alone first goes on depositing at 150 °C in rev-vdW-DF2. Only bare C atoms and chains become graphite, so any other fragments can jam the face, and delay that by over 100 K.", "rev-vdW-DF2": 423.0, "r²SCAN+rVV10": 448.0, "optB88-vdW": 423.0}, {"member": "Ni(tmeda)Cl2", "note": "With shared crowding, 798 K. The precursor's carbon has no sink in the model's main runs, so any that stays shuts the face, and limits the growth by assumption. A lack of deposition by the precursor alone, or a window's upper end, is therefore no sign that it's stable. In the other limit, if its carbon can also become graphite with no barrier, which may be too easy, the precursor alone first goes on depositing at 500 °C in rev-vdW-DF2. Only bare C atoms and chains become graphite, so any other fragments can jam the face, and delay that by over 100 K. Each functional takes free Ni(tmeda)Cl2 at its own lowest spin, with 0 unpaired electrons in rev-vdW-DF2, but 2 in r²SCAN+rVV10 and 2 in RPBE. On the face they all began from rev-vdW-DF2's spin, so one that favours another may bind it too weakly, by up to several tenths of an eV.", "rev-vdW-DF2": 773.0, "r²SCAN+rVV10": 898.0, "optB88-vdW": 773.0, "RPBE": 598.0}], "agreement": {"margin": 25.0, "all methods but RPBE": {"on_each_member's_sign": {"agree": 4, "disagree": 0}, "on_each_pair's_order": {"agree": 5, "disagree": 0, "too_close_to_tell": 1}}, "all methods": {"on_each_member's_sign": {"agree": 4, "disagree": 0}, "on_each_pair's_order": {"agree": 5, "disagree": 0, "too_close_to_tell": 1}}, "r²SCAN+rVV10 against rev-vdW-DF2": {"on_each_member's_sign": {"agree": 4, "disagree": 0}, "on_each_pair's_order": {"agree": 5, "disagree": 0, "too_close_to_tell": 1}, "mean_difference": 31.2, "mean_absolute_difference_as_percent_of_the_mean_size": 7.7, "mean_absolute_difference_in_changes_between_members_as_percent_of_their_mean_size": 42.2}, "optB88-vdW against rev-vdW-DF2": {"on_each_member's_sign": {"agree": 4, "disagree": 0}, "on_each_pair's_order": {"agree": 6, "disagree": 0}, "mean_difference": -6.25, "mean_absolute_difference_as_percent_of_the_mean_size": 1.1, "mean_absolute_difference_in_changes_between_members_as_percent_of_their_mean_size": 6.7}}}, {"quantity": "the width of the film's window of self-limited growth up to 400 °C, in K (25 for each temperature in it)", "methods_and_checks": ["Our own mean-field simulations of thermal ALD on one face of the film, every 25 °C from 50 to 650 °C, with rate constants from plane-wave DFT: rev-vdW-DF2's structures and vibrations, and each functional's single points. Doses are 10 Pa of the precursor for 2 s and 100 Pa of each co-reactant for 10 s. optB88-vdW is close kin to rev-vdW-DF2, and RPBE has no dispersion, which can give a molecule a false barrier to landing. The model has only the film's own surface and buries free carbon only where a quantity says so, so it can miss the decomposition that ends a real window. It assumes that by-products never return, so that an uphill cycle can run, that a dose of Si or B limits itself, and that just one layer of a compound film can react in a cycle, and mixes freely. It also assumes that H and a co-reactant's own species don't crowd the precursor's, though in DFT's layers they do. Many windows rest on that, so a note gives rev-vdW-DF2's value with shared crowding where it differs. Each cycle has its own list of steps, whose choice can change a carbon-bearing precursor's growth hundreds of times, and decide whether there is any. A full layer can jam, since a step's products need their whole size in it, which can give a false lack of growth. Growth can be very sensitive to those sizes: making one residue 7% smaller cut one cycle's a hundredfold, and giving fragments that differ only in H their own sizes, in place of one, moved some onsets by over 200 K, in several functionals alike. Growth counts as the film's where it's near its composition, the precursor doesn't go on depositing with its residues, and no one foreign solid stays favoured, with over one atom a nm² of its foreign elements on the face, through all the doses (in unlimited growth, the precursor's) of the last cycle, or of most of the last ones where they swing. One usually is after some dose, so a real film may be impure. Growth doesn't count as self-limited where a longer dose of the precursor, or of a co-reactant with Al or Zn, was found to raise the deposit steeply, to several layers. All four functionals put every checked deposition from a halide, a carbonyl or RuO4 too far uphill, by about half of its enthalpy's mean size, so a lack of growth, or etching, may be false even where they agree. This model missed our pass mark against published processes (70% of each outcome right, and temperatures within 50 K, better than guessing their median and 75% in order). So did an earlier version, whose cases guided its changes. It ran at its own doses, on flat faces, and is fitted to no case, but wasn't built blind to any. Growth counted, self-limited or not, at any temperature that the paper tried, unless one foreign solid stayed favoured. The figures are rev-vdW-DF2's. Its new cases are too few for a pass. Of 6 processes that grew the metal, it grew it in 3, but all of those are just old cases with one more dose. In 6 that grew an oxide or a nitride, it grew no metal, but nothing else either. For 7 precursors, its temperatures of decomposition were a mean 219 K from the published ones (42% of the absolute temperature; +162 K with its sign), or 120 K (23%; +40 K) if their carbon can become graphite, against 85 K for guessing their median. Many of the published ones are only upper bounds, and one is disputed. On the old cases, which are no test of the changes, it grew the metal in 19 of the 24 that did (RPBE in 4, and rev-vdW-DF2 in 2 if every adsorbate crowds every other), and wrongly in 3 of the 11 that didn't. It was off by 78 K (16%; +58 K) in 18 lowest reported temperatures of growth, against 47 K for guessing, and by 267 K (50%; +255 K) in 8 of decomposition, or 126 K (24%; +37 K) with graphite, against 86 K. Temperatures outside 50 to 650 °C count as those ends, and without graphite 9 of the 15 precursors didn't decompose below 650 °C. Most of the processes that grew the metal burn the ligands of Ru, Rh or Ir, and none confirms the model's growth from a chloride, or of a silicide or an aluminide. The model also missed our pass mark on published processes for Co, Cu, Ni, Pt, W and four nitrides, with no silicide or aluminide among them. They were listed beforehand, but the model was then changed after runs on closely related cycles, and a few weren't calculated. In rev-vdW-DF2 it grew the metal in 13 of 15 that did (7 if every adsorbate crowds every other, and 4 in RPBE), though two of those were only a Cu precursor's own decomposition. The count stayed at 13 until more of nitrogen's steps were added, which made it 14, but that came after these results had been seen, so the gain is no test. It grew the metal in just 2 of 12 more that had been set aside as poorer tests. It grew a conducting nitride in 2 of 10 that did, and only from 450 °C. Of 28 that gave an oxide, another nitride or nothing, it wrongly grew the conductor in 11 (4 with that crowding), and nothing in 14. With O₂ or O₃ as the only co-reactant, all 12 processes of Co, Cu, Ni and W really gave oxides, but it gave the metal in 7. It was off by a mean 122 K (23% of the absolute temperature; +89 K with its sign) in 11 lowest reported temperatures of growth, most of all on the nitrides, against 79 K for guessing their median. In 11 temperatures of decomposition, many only bounds and none on Cu or Ni, it was off by 264 K (51%; +264 K), or 135 K (26%; +84 K) with graphite, against 66 K. Those figures count as 650 °C the 2 that didn't grow below that, and the 7 that didn't decompose (1 with graphite)."], "members": [{"member": "Ni(Me-amd)2", "note": "The precursor's carbon has no sink in the model's main runs, so any that stays shuts the face, and limits the growth by assumption. A lack of deposition by the precursor alone, or a window's upper end, is therefore no sign that it's stable. In the other limit, if its carbon can also become graphite with no barrier, which may be too easy, the precursor alone first goes on depositing at 300 °C in rev-vdW-DF2. Only bare C atoms and chains become graphite, so any other fragments can jam the face, and delay that by over 100 K.", "rev-vdW-DF2": 0.0, "r²SCAN+rVV10": 0.0, "optB88-vdW": 0.0, "RPBE": 0.0}, {"member": "Ni(acac)2", "note": "With no Hubbard U, rev-vdW-DF2 forms NiO from its elements with a static energy of -1.50 eV, 40% less in size than r²SCAN+rVV10's -2.51, so it may miss an oxide. The precursor's carbon has no sink in the model's main runs, so any that stays shuts the face, and limits the growth by assumption. A lack of deposition by the precursor alone, or a window's upper end, is therefore no sign that it's stable. In the other limit, if its carbon can also become graphite with no barrier, which may be too easy, the precursor alone first goes on depositing at 225 °C in rev-vdW-DF2. Only bare C atoms and chains become graphite, so any other fragments can jam the face, and delay that by over 100 K.", "rev-vdW-DF2": 0.0, "r²SCAN+rVV10": 0.0, "optB88-vdW": 0.0, "RPBE": 0.0}, {"member": "Ni(dmap)2", "note": "With no Hubbard U, rev-vdW-DF2 forms NiO from its elements with a static energy of -1.50 eV, 40% less in size than r²SCAN+rVV10's -2.51, so it may miss an oxide. The precursor's carbon has no sink in the model's main runs, so any that stays shuts the face, and limits the growth by assumption. A lack of deposition by the precursor alone, or a window's upper end, is therefore no sign that it's stable. In the other limit, if its carbon can also become graphite with no barrier, which may be too easy, the precursor alone first goes on depositing at 150 °C in rev-vdW-DF2. Only bare C atoms and chains become graphite, so any other fragments can jam the face, and delay that by over 100 K.", "rev-vdW-DF2": 0.0, "r²SCAN+rVV10": 0.0, "optB88-vdW": 0.0, "RPBE": 0.0}, {"member": "Ni(tmeda)Cl2", "note": "The precursor's carbon has no sink in the model's main runs, so any that stays shuts the face, and limits the growth by assumption. A lack of deposition by the precursor alone, or a window's upper end, is therefore no sign that it's stable. In the other limit, if its carbon can also become graphite with no barrier, which may be too easy, the precursor alone first goes on depositing at 500 °C in rev-vdW-DF2. Only bare C atoms and chains become graphite, so any other fragments can jam the face, and delay that by over 100 K. Each functional takes free Ni(tmeda)Cl2 at its own lowest spin, with 0 unpaired electrons in rev-vdW-DF2, but 2 in r²SCAN+rVV10 and 2 in RPBE. On the face they all began from rev-vdW-DF2's spin, so one that favours another may bind it too weakly, by up to several tenths of an eV.", "rev-vdW-DF2": 0.0, "r²SCAN+rVV10": 0.0, "optB88-vdW": 0.0, "RPBE": 0.0}, {"member": "NiCl2", "note": "With shared crowding, 125 K. At 175 °C rev-vdW-DF2 favours solid C after Al(CH3)3, by 1.19 eV an atom. The model keeps such atoms on top, for another dose to remove, so a real film may be less pure, or that solid. For this halide the functionals may err downhill. rev-vdW-DF2's enthalpy of NiCl2(g) → Ni(s) + Cl2(g) at 25 °C is 0.29 eV, 63% under CCSD(T)'s 0.78 (which uses the metal's measured sublimation), and optB88-vdW's is near it. So their growth, above all by the precursor alone, may be false or begin too cold. AlCl leaves as fast as its vapour pressure in the model allows at 300 to 375 °C in r²SCAN+rVV10. That rate is an upper bound, and the pressure can be several powers of ten off, so any etching, onset or end of growth there is unsure. In rev-vdW-DF2 NiCl2's dose is over 10,000 times its vapour pressure at 50 to 275 °C, so it would probably just condense there. The model doesn't let it, so any growth there may be false. At 225 to 275 °C in rev-vdW-DF2; 250 to 275 °C in r²SCAN+rVV10; 225 to 275 °C in optB88-vdW growth counts as unlimited only because it's over 30 atoms a nm². It may be saturated, since one layer of Al can reduce about 70 of a monohalide. At 100 °C in rev-vdW-DF2; 300 to 325 °C in r²SCAN+rVV10 the cycles don't settle, but swing, and their mean is given. Such swings need the model's uniform layer, and may not be real.", "rev-vdW-DF2": 25.0, "r²SCAN+rVV10": 25.0, "optB88-vdW": 0.0, "RPBE": 0.0}], "agreement": {"margin": 25.0, "all methods but RPBE": {"on_each_member's_sign": {"agree": 0, "disagree": 0, "too_close_to_tell": 5}, "on_each_pair's_order": {"agree": 0, "disagree": 0, "too_close_to_tell": 10}}, "all methods": {"on_each_member's_sign": {"agree": 0, "disagree": 0, "too_close_to_tell": 5}, "on_each_pair's_order": {"agree": 0, "disagree": 0, "too_close_to_tell": 10}}, "r²SCAN+rVV10 against rev-vdW-DF2": {"on_each_member's_sign": {"agree": 0, "disagree": 0, "too_close_to_tell": 5}, "on_each_pair's_order": {"agree": 0, "disagree": 0, "too_close_to_tell": 10}, "mean_difference": 0.0, "mean_absolute_difference_as_percent_of_the_mean_size": null, "mean_absolute_difference_in_changes_between_members_as_percent_of_their_mean_size": null}, "optB88-vdW against rev-vdW-DF2": {"on_each_member's_sign": {"agree": 0, "disagree": 0, "too_close_to_tell": 5}, "on_each_pair's_order": {"agree": 0, "disagree": 0, "too_close_to_tell": 10}, "mean_difference": -5.0, "mean_absolute_difference_as_percent_of_the_mean_size": null, "mean_absolute_difference_in_changes_between_members_as_percent_of_their_mean_size": null}, "RPBE against rev-vdW-DF2": {"on_each_member's_sign": {"agree": 0, "disagree": 0, "too_close_to_tell": 5}, "on_each_pair's_order": {"agree": 0, "disagree": 0, "too_close_to_tell": 10}, "mean_difference": -5.0, "mean_absolute_difference_as_percent_of_the_mean_size": null, "mean_absolute_difference_in_changes_between_members_as_percent_of_their_mean_size": null}}}]}